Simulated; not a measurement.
{"material": "I4/mmm Sr₂ZnN₂(001) on Pm-3m Sr₃BiN(100)", "family": "junctions of semiconductors and insulators", "design": {"substrate": "Sr3BiN", "film": "Sr2ZnN2", "fit": 1}, "method": "One abrupt interface between two stoichiometric slabs in vacuum, at 0 K, with the film strained to the substrate. Indices are on the axes of each space group's standard setting. Each crystal was relaxed beforehand in r²SCAN+rVV10 in VASP. The learned potential PET-MAD ranked its faces and endings, and with D3 chose the arrangement, and but for magnetic metals and some other magnets set the film's thinning and inner displacements and each slab's far face, which DFT holds as they are. r²SCAN+rVV10 in our DFT code (PAW, 480 eV, dipole correction) relaxed up to 6 Å on each side of the interface, and the same atoms of each slab alone, for up to three pairs of endings. The values are those of the pair with the highest work of separation less the cost of its two cuts, which is the potential's less what the bare slabs gain in DFT. Band edges are those of the unstrained bulk crystals in HSE06, plus any spin–orbit shift, lined up by the atoms' potentials in each slab's middle, and followed to the interface along any field there. The spin–orbit shifts of Sr₃BiN are HSE06's own, on that build. They're how far the whole zone's edges move, against the mean potential, when the coupling is turned on. The spin–orbit shifts of Sr₂ZnN₂ are from r²SCAN in VASP.", "check_against_measurements": {"summary": "The valence offsets were compared with published measurements on 103 pairs, whatever face was measured, and the conduction offsets on 40, many of them derived from measured gaps. They were 0.91 and 0.93 eV off (root mean square). Half of the valence offsets were within 0.38 eV, but 19 missed by over 1 eV, and the worst by 3.9 eV. Sorted afterwards, those with a face that is said to be made neutral by a partly filled plane, or with a warning of a field, did no better than predicting no change, and those with a gap of over 6 eV were about 1.2 eV off. The work and the dipole are unchecked. About a fifth of the library was added after this comparison: most of its magnets, ordered alloys and semimetals, every crystal of over 24 atoms, and those with Pr, Nd or a noble gas.", "properties": {"valence offset": {"bar": "missed, with a mean error in a change of 0.92 eV, against a bar of 0.35 and 1.76 for predicting no change", "least_change_taken_as_resolved": "0.95 eV"}, "conduction offset": {"bar": "missed, with a mean error in a change of 0.70 eV, against a bar of 0.35 and 1.42 for predicting no change", "least_change_taken_as_resolved": "0.95 eV"}}}, "known_limit": "Our DFT code often warns that a k-mesh, which is shifted off Γ, lacks the crystal's symmetry. For 107 bulk crystals with that warning, the HSE06 gaps were within 0.1 eV of VASP's. Its effect on the slabs is untested.", "warnings": ["Nothing tests how far the two crystals would react in time, or whether this interface could be grown. Other faces, endings or oxygen contents can give very different values."], "caution": "Some of these results are doubtful; see the notes after them.", "substrate": {"formula": "Sr3BiN", "space_group": "Pm-3m", "lattice_lengths_A": [5.209, 5.209, 5.209], "face": "(100)", "cells_in_the_ending": 2, "outer_planes_before_relaxing": "Sr₂N, Sr₂Bi₂ at 2.6 Å", "on_the_relaxed_bare_face": "each element's outermost atom lies at a depth of 0.0 Å for Sr, 0.1 Å for N and 2.4 Å for Bi", "hse06_gap_eV": 0.58, "r2scan_rvv10_gap_without_spin_orbit_coupling_eV": 0.55, "spin_orbit_coupling_included": true, "bare_ionisation_energy_eV": 2.07, "bare_electron_affinity_eV": 1.5}, "film": {"formula": "Sr2ZnN2", "space_group": "I4/mmm", "lattice_lengths_A": [3.841, 3.841, 12.784], "face": "(001)", "cells_in_the_ending": 1, "outer_planes_before_relaxing": "SrN, Zn at 2.0 Å", "on_the_relaxed_bare_face": "each element's outermost atom lies at a depth of 0.0 Å for Sr, 0.3 Å for N and 2.1 Å for Zn", "note": "The lattice lengths are the unstrained crystal's, and the bare levels the strained film's.", "hse06_gap_eV": 1.62, "r2scan_rvv10_gap_without_spin_orbit_coupling_eV": 1.08, "spin_orbit_coupling_included": true, "bare_ionisation_energy_eV": 1.94, "bare_electron_affinity_eV": 0.32}, "fit": "4 cells of Sr₂ZnN₂(001) on 2 of Sr₃BiN(100), with [1-10] along [001], in 54.3 Å² and 130 atoms; the film is strained by −4.1% and −4.1% in the plane and +2.2% along its normal", "values": {"valence_offset_eV": -0.47, "conduction_offset_eV": 0.58, "work_of_separation_J_per_m2": 0.82, "shortest_distance_across_A": 2.48, "interface_dipole_eV": -0.6, "alignment": "straddling (type I), with the lower conduction edge in Sr₃BiN and the higher valence edge in Sr₃BiN"}, "standard_errors": {}, "definitions": {"valence_offset_eV": "The film's valence edge less the substrate's.", "conduction_offset_eV": "The film's conduction edge less the substrate's.", "work_of_separation_J_per_m2": "The energy to part the interface into two relaxed slabs, with the film still strained.", "shortest_distance_across_A": "The shortest distance between an atom of the substrate and one of the film.", "interface_dipole_eV": "How far joining raises the film's levels against the substrate's, from where a common vacuum level puts them."}, "search": ["the learned potential PET-MAD, with D3's dispersion, relaxed 32 placings, and has a work of separation of 0.76 J/m² for this one", "Sr₃BiN(100) is made neutral by a partly filled outer plane, and ends, before relaxing and in 2 cells of its face, in Sr₂N, Sr₂Bi₂ at 2.6 Å", "Sr₂ZnN₂ ends, before relaxing and in one cell of its face, in SrN, Zn at 2.0 Å"], "other_endings": [], "bonding": "shortest distance across 2.48 Å (Sr–N, the film's atom first); contacts within 1.17 times their covalent radii and 0.7 Å of both atoms' shortest: Sr–N 1.8 per nm² at 2.48 Å, N–Sr 3.7 per nm² at 2.59–2.61 Å", "structure": {"cell_A": [[0.0, 5.209, 0.0], [-10.418, 0.0, 0.0], [0.0, 0.0, 67.2]], "symbols": "Sr Sr N Sr Bi Sr Bi Sr Sr N Sr Sr N Sr Bi Sr Bi Sr Sr N Sr Sr N Sr Bi Sr Bi Sr Sr N Sr Sr N Sr Bi Sr Bi Sr Sr N Sr Sr N Sr Bi Sr Bi Sr Sr N Sr N Zn N Sr Sr N Zn N Sr Sr N Zn N Sr Sr N Zn N Sr Sr N Zn N Sr Sr N Zn N Sr Sr N Zn N Sr Sr N Zn N Sr Sr N Zn N Sr Sr N Zn N Sr Sr N Zn N Sr Sr N Zn N Sr Sr N Zn N Sr Sr N Zn N Sr Sr N Zn N Sr Sr N Zn N Sr", "substrate_atoms": 50, "positions_from_the_learned_potential_A": [[-0.29, 2.61, 7.7], [-3.16, 0.0, 7.58], [-2.52, 2.59, 7.67], [-2.96, 2.6, 10.11], [-10.41, 5.21, 10.02], [-7.6, 2.6, 10.19], [-5.25, 5.21, 10.35], [-0.03, 2.6, 12.61], [-2.58, 0.0, 12.71], [-2.6, 2.6, 12.78], [-5.19, 2.6, 12.84], [-7.84, 0.0, 12.72], [-7.81, 2.6, 12.64], [-2.6, 2.6, 15.33], [0.0, 0.0, 15.33], [-7.81, 2.6, 15.33], [-5.21, 0.0, 15.33], [0.0, 2.6, 17.93], [-2.6, 0.0, 17.93], [-2.6, 2.6, 17.93], [-5.21, 2.6, 17.93], [-7.81, 0.0, 17.93], [-7.81, 2.6, 17.93], [-2.6, 2.6, 20.54], [0.0, 0.0, 20.54], [-7.81, 2.6, 20.54], [-5.21, 0.0, 20.54], [0.0, 2.6, 23.14], [-2.6, 0.0, 23.14], [-2.6, 2.6, 23.14], [-5.21, 2.6, 23.14], [-7.81, 0.0, 23.14], [-7.81, 2.6, 23.14], [-2.6, 2.6, 25.75], [0.0, 0.0, 25.75], [-7.81, 2.6, 25.75], [-5.21, 0.0, 25.75], [-10.4, 2.6, 28.24], [-2.63, 0.0, 28.37], [-2.59, 2.6, 28.4], [-5.23, 2.61, 28.48], [-7.78, 0.0, 28.38], [-7.81, 2.6, 28.28], [-2.38, 2.61, 30.86], [-0.05, 0.0, 30.79], [-8.18, 2.61, 30.95], [-5.14, 5.21, 31.05], [-5.37, 2.6, 33.34], [-8.06, 0.0, 33.34], [-7.63, 2.59, 33.3], [-2.74, 5.2, 59.62], [-2.74, 2.6, 59.25], [-2.75, 2.6, 57.43], [-2.75, 2.59, 55.61], [-2.75, 5.2, 55.39], [-2.74, 2.6, 53.0], [-2.74, 5.2, 52.76], [-2.75, 5.2, 50.93], [-2.75, 5.2, 49.11], [-2.75, 2.6, 48.87], [-2.74, 5.2, 46.47], [-2.74, 2.6, 46.23], [-2.75, 2.6, 44.4], [-2.75, 2.59, 42.57], [-2.75, 5.2, 42.33], [-2.75, 2.59, 39.97], [-2.75, 5.2, 39.79], [-2.75, 5.21, 37.98], [-2.77, 0.01, 36.18], [-2.66, 2.61, 35.78], [-7.95, 5.2, 59.62], [-7.95, 2.6, 59.25], [-7.96, 2.6, 57.43], [-7.96, 2.59, 55.61], [-7.96, 5.2, 55.39], [-7.95, 2.6, 53.0], [-7.95, 5.2, 52.76], [-7.95, 5.2, 50.93], [-7.96, 5.2, 49.11], [-7.96, 2.6, 48.87], [-7.95, 5.2, 46.47], [-7.95, 2.6, 46.23], [-7.95, 2.6, 44.4], [-7.96, 2.59, 42.57], [-7.96, 5.2, 42.33], [-7.95, 2.6, 39.9], [-7.96, 5.2, 39.59], [-8.01, 5.2, 37.77], [-8.01, 0.0, 35.92], [-8.05, 2.61, 35.74], [-5.35, 2.6, 59.62], [-5.35, 5.2, 59.25], [-5.35, 5.2, 57.43], [-5.35, 5.2, 55.61], [-5.36, 2.6, 55.39], [-5.35, 5.2, 53.0], [-5.35, 2.6, 52.76], [-5.35, 2.6, 50.93], [-5.35, 2.59, 49.11], [-5.35, 5.2, 48.87], [-5.35, 2.6, 46.47], [-5.35, 5.2, 46.23], [-5.35, 5.2, 44.4], [-5.35, 5.2, 42.57], [-5.35, 2.6, 42.33], [-5.36, 5.2, 39.93], [-5.35, 2.59, 39.59], [-5.32, 2.6, 37.78], [-5.28, 2.61, 35.93], [-5.3, 0.0, 35.88], [-0.14, 2.6, 59.62], [-0.14, 5.2, 59.25], [-0.14, 5.2, 57.43], [-0.14, 5.2, 55.61], [-0.15, 2.6, 55.39], [-0.14, 5.2, 53.0], [-0.14, 2.6, 52.76], [-0.14, 2.6, 50.93], [-0.14, 2.59, 49.11], [-0.14, 5.2, 48.87], [-0.14, 2.6, 46.47], [-0.14, 5.2, 46.23], [-0.14, 5.2, 44.4], [-0.14, 5.2, 42.57], [-0.14, 2.6, 42.33], [-0.14, 5.2, 39.97], [-0.14, 2.59, 39.8], [-0.16, 2.6, 37.99], [-0.2, 2.61, 36.2], [-0.27, 0.0, 35.71]], "relaxed_positions_A": [[-0.29, 2.61, 7.7], [-3.16, 0.0, 7.58], [-2.52, 2.59, 7.67], [-2.96, 2.6, 10.11], [-10.41, 5.21, 10.02], [-7.6, 2.6, 10.19], [-5.25, 5.21, 10.35], [-0.03, 2.6, 12.61], [-2.58, 0.0, 12.71], [-2.6, 2.6, 12.78], [-5.19, 2.6, 12.84], [-7.84, 0.0, 12.72], [-7.81, 2.6, 12.64], [-2.6, 2.6, 15.33], [0.0, 0.0, 15.33], [-7.81, 2.6, 15.33], [-5.21, 0.0, 15.33], [0.0, 2.6, 17.93], [-2.6, 0.0, 17.93], [-2.6, 2.6, 17.93], [-5.21, 2.6, 17.93], [-7.81, 0.0, 17.93], [-7.81, 2.6, 17.93], [-2.6, 2.6, 20.54], [0.0, 0.0, 20.54], [-7.81, 2.6, 20.54], [-5.21, 0.0, 20.54], [0.0, 2.6, 23.14], [-2.6, 0.0, 23.14], [-2.6, 2.6, 23.14], [-5.21, 2.6, 23.14], [-7.81, 0.0, 23.14], [-7.81, 2.6, 23.14], [-2.6, 2.6, 25.75], [0.0, 0.0, 25.75], [-7.81, 2.6, 25.75], [-5.21, 0.0, 25.75], [-10.41, 2.6, 28.23], [-2.63, 0.0, 28.35], [-2.6, 2.6, 28.41], [-5.24, 2.6, 28.48], [-7.8, 0.0, 28.36], [-7.81, 2.6, 28.31], [-2.4, 2.6, 30.85], [-0.07, 0.0, 30.79], [-8.19, 2.61, 30.93], [-5.13, 5.21, 31.04], [-5.36, 2.6, 33.31], [-8.06, 0.0, 33.34], [-7.61, 2.6, 33.3], [-2.74, 5.2, 59.61], [-2.74, 2.6, 59.24], [-2.75, 2.6, 57.42], [-2.75, 2.59, 55.6], [-2.75, 5.2, 55.38], [-2.75, 2.6, 52.99], [-2.75, 5.2, 52.75], [-2.75, 5.2, 50.92], [-2.75, 5.2, 49.1], [-2.75, 2.59, 48.85], [-2.75, 5.2, 46.46], [-2.75, 2.6, 46.22], [-2.75, 2.59, 44.39], [-2.75, 2.59, 42.56], [-2.75, 5.2, 42.32], [-2.74, 2.6, 39.96], [-2.76, 5.2, 39.78], [-2.75, 5.2, 37.96], [-2.76, 0.0, 36.15], [-2.66, 2.6, 35.77], [-7.95, 5.2, 59.61], [-7.95, 2.6, 59.24], [-7.96, 2.6, 57.42], [-7.96, 2.59, 55.6], [-7.96, 5.2, 55.38], [-7.96, 2.6, 52.99], [-7.96, 5.2, 52.75], [-7.96, 5.2, 50.92], [-7.96, 5.2, 49.1], [-7.96, 2.59, 48.85], [-7.96, 5.2, 46.46], [-7.96, 2.6, 46.22], [-7.96, 2.59, 44.39], [-7.96, 2.59, 42.56], [-7.96, 5.2, 42.32], [-7.96, 2.6, 39.9], [-7.96, 5.2, 39.6], [-8.0, 5.2, 37.77], [-7.99, -0.0, 35.93], [-8.03, 2.6, 35.74], [-5.35, 2.6, 59.61], [-5.35, 5.2, 59.24], [-5.35, 5.2, 57.42], [-5.36, 5.2, 55.6], [-5.36, 2.59, 55.38], [-5.35, 5.2, 52.99], [-5.35, 2.6, 52.75], [-5.35, 2.59, 50.92], [-5.35, 2.59, 49.1], [-5.35, 5.2, 48.85], [-5.35, 2.6, 46.46], [-5.35, 5.2, 46.22], [-5.35, 5.2, 44.39], [-5.35, 5.2, 42.56], [-5.35, 2.59, 42.32], [-5.36, 5.2, 39.93], [-5.35, 2.6, 39.59], [-5.31, 2.6, 37.77], [-5.27, 2.6, 35.92], [-5.31, -0.0, 35.88], [-0.14, 2.6, 59.61], [-0.14, 5.2, 59.24], [-0.14, 5.2, 57.42], [-0.15, 5.2, 55.6], [-0.15, 2.59, 55.38], [-0.14, 5.2, 52.99], [-0.14, 2.6, 52.75], [-0.14, 2.59, 50.92], [-0.14, 2.59, 49.1], [-0.14, 5.2, 48.85], [-0.14, 2.6, 46.46], [-0.14, 5.2, 46.22], [-0.14, 5.2, 44.39], [-0.14, 5.2, 42.56], [-0.14, 2.59, 42.32], [-0.14, 5.2, 39.96], [-0.14, 2.6, 39.8], [-0.16, 2.6, 37.98], [-0.2, 2.6, 36.18], [-0.25, -0.0, 35.73]], "largest_force_eV_per_A": 0.042}, "notes_on_the_results": {"warnings": ["Sr₃BiN's bare levels, and so the dipole, are those of its partly filled plane, and may be far from a real surface's. So may the line-up, where the crystals hardly bond.", "In the slab of Sr₂ZnN₂, the elements' potentials have shifted from the bulk's by amounts that differ by 0.38 eV, and their mean places its edges.", "Alone, the slab of Sr₂ZnN₂ has states deep in its gap, as a face that isn't fully reconstructed does. Its bare levels, the dipole and the work may therefore be far from a real surface's, and so may the line-up where the crystals hardly bond.", "The comparison with measurements had no search of the whole zone, and took every spin–orbit shift from r²SCAN, so it doesn't test how the edges of Sr₃BiN are found here."]}, "run_times": ["structure search with the learned potential PET-MAD and D3 (130 atoms): 146 s on 16 vCPUs (Intel Xeon).", "r²SCAN+rVV10 potentials and edges of a bulk crystal in our DFT code, 2 runs (5 atoms): 4 to 5 s each on 16 vCPUs (AMD EPYC).", "HSE06 band edges of a bulk crystal in our DFT code, 2 runs (5 atoms): 6 s each on 16 vCPUs (AMD EPYC).", "r²SCAN+rVV10 relaxation of a slab in our DFT code, 2 runs (80 to 130 atoms): 971 to 1,366 s each on 16 vCPUs (AMD EPYC, Intel Xeon).", "r²SCAN+rVV10 single point of a slab in our DFT code, 2 runs (80 to 130 atoms): 169 to 835 s each on 16 vCPUs (AMD EPYC).", "r²SCAN+rVV10 relaxation of a slab in our DFT code (50 atoms): 157 s on 16 vCPUs (Intel Xeon).", "r²SCAN+rVV10 single point of a slab in our DFT code (50 atoms): 22 s on 16 vCPUs (AMD EPYC).", "HSE06 band edges of Sr₃BiN, at listed points and over the zone, in our DFT code (5 atoms): 8 s on 16 vCPUs (AMD EPYC).", "HSE06 band edges of Sr₃BiN over the zone, without and with spin–orbit coupling, each started from r²SCAN, in our DFT code (5 atoms): 65 s on 16 vCPUs (Intel Xeon).", "HSE06 band edges of Sr₂ZnN₂, at listed points and over the zone, in our DFT code (5 atoms): 13 s on 16 vCPUs (Intel Xeon)."]}